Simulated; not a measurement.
{"material": "Pnma PtSi(100) on Fdd2 Ba₃P₄(010)", "family": "metals on semiconductors and insulators", "design": {"substrate": "Ba3P4", "film": "PtSi", "fit": 1}, "method": "One abrupt interface between two stoichiometric slabs in vacuum, at 0 K, with the film strained to the substrate. Indices are on the axes of each space group's standard setting. Each crystal was relaxed beforehand in r²SCAN+rVV10 in VASP. The learned potential PET-MAD ranked its faces and endings, and with D3 chose the arrangement, and but for magnetic metals and some other magnets set the film's thinning and inner displacements and each slab's far face, which DFT holds as they are. r²SCAN+rVV10 in our DFT code (PAW, 480 eV, dipole correction) relaxed up to 6 Å on each side of the interface, and the same atoms of each slab alone, for up to three pairs of endings. The values are those of the pair with the highest work of separation less the cost of its two cuts, which is the potential's less what the bare slabs gain in DFT. Band edges are those of the unstrained bulk crystals in HSE06, plus any spin–orbit shift from r²SCAN in VASP, lined up by the atoms' potentials in each slab's middle, and followed to the interface along any field there.", "check_against_measurements": {"summary": "The barriers were compared with published measurements on 249 pairs, whatever face was measured and with a pair's two barriers related by its measured gap, and were 0.45 eV off for electrons and 0.53 for holes (root mean square), with the largest misses on wide gaps. Their differences between two substrates under one metal beat predicting none, though for electrons only narrowly without the gaps of over 5 eV, but those between two metals on one substrate didn't: they were 0.44 eV off against 0.38, though 70% of those measured at 0.2 eV or more had the right sign. The works were compared with those of 62 pairs, mostly from liquid drops on ceramics or glass and then raised by 28% (the median by which the solid metals' calculated surface energies exceed their liquids' measured surface tensions), and were 0.76 J/m² too high on average, most of all on nitrides, SiC and diamond, and their differences were worse than predicting none (1.04 against 0.54 J/m²). The dipole is unchecked. Where two metals' barriers were calculated to differ by 0.65 eV or more, the measured difference was typically a third of that, so a ranking of metals is the calculation's, and may not hold in real contacts. The 25 electron barriers that were calculated at 0.6 eV or less, with 1.5 eV or more for holes, were 0.5 eV too low on average. About a fifth of the library was added after this comparison: most of its magnets, ordered alloys and semimetals, every crystal of over 24 atoms, and those with Pr, Nd or a noble gas. Eleven electron barriers with those metals, seven of them Cr's, were then 0.77 eV off, or 0.43 without Cr on BN, which was 2.2 eV too low. Three more were stopped unfinished.", "properties": {"electron barrier": {"bar": "missed, with an error in a change of substrate of 0.63 eV, against a bar of 0.40 and 1.31 for predicting no change", "least_change_taken_as_resolved": "0.65 eV"}, "hole barrier": {"bar": "missed, with an error in a change of substrate of 0.80 eV, against a bar of 0.40 and 1.71 for predicting no change", "least_change_taken_as_resolved": "0.8 eV"}}, "failed": {"a barrier's change between two metals on one substrate": "an error of 0.44 eV, against a bar of 0.40 and 0.38 for predicting no change", "work of separation": "an error in a change of 1.04 J/m², against a bar of 0.45 and 0.54 for predicting no change"}}, "known_limit": "Against measurements of liquid metals on crystals with a gap, this method's works of separation did worse than predicting no change. They are those of ideal, clean faces, and can be many times the measured ones, above all on diamond, SiC and nitrides. Our DFT code often warns that a k-mesh, which is shifted off Γ, lacks the crystal's symmetry. For 107 bulk crystals with that warning, the HSE06 gaps were within 0.1 eV of VASP's. Its effect on the slabs is untested.", "warnings": ["Nothing tests how far the two crystals would react in time, or whether this interface could be grown. Other faces, endings or oxygen contents can give very different values."], "caution": "Some of these results are doubtful; see the notes after them.", "substrate": {"formula": "Ba3P4", "space_group": "Fdd2", "lattice_lengths_A": [14.824, 18.217, 6.184], "face": "(010)", "cells_in_the_ending": 1, "outer_planes_before_relaxing": "BaP, BaP₂ at 1.5 Å, BaP at 2.9 Å", "on_the_relaxed_bare_face": "each element's outermost atom lies at a depth of 0.0 Å for Ba and 0.1 Å for P", "hse06_gap_eV": 1.07, "r2scan_rvv10_gap_without_spin_orbit_coupling_eV": 0.64, "spin_orbit_coupling_included": true, "bare_ionisation_energy_eV": 3.36, "bare_electron_affinity_eV": 2.29}, "film": {"formula": "PtSi", "space_group": "Pnma", "lattice_lengths_A": [5.611, 3.606, 5.932], "face": "(100)", "cells_in_the_ending": 1, "outer_planes_before_relaxing": "Si, Pt₂ at 1.0 Å, Si at 2.0 Å, Si at 2.8 Å", "on_the_relaxed_bare_face": "each element's outermost atom lies at a depth of 0.0 Å for Si and 1.0 Å for Pt", "note": "The lattice lengths are the unstrained crystal's, and the bare levels the strained film's.", "bare_work_function_eV": 4.95}, "fit": "4 cells of PtSi(100) on 2 of Ba₃P₄(010), with [001] along [001], in 91.7 Å² and 150 atoms; the film is strained by +4.2% and +2.8% in the plane and −3.5% along its normal", "values": {"electron_barrier_eV": 0.79, "hole_barrier_eV": 0.28, "work_of_separation_J_per_m2": 1.61, "shortest_distance_across_A": 2.2, "interface_dipole_eV": 1.87}, "standard_errors": {}, "definitions": {"electron_barrier_eV": "The substrate's conduction edge less the Fermi level.", "hole_barrier_eV": "The Fermi level less the substrate's valence edge.", "work_of_separation_J_per_m2": "The energy to part the interface into two relaxed slabs, with the film still strained.", "shortest_distance_across_A": "The shortest distance between an atom of the substrate and one of the film.", "interface_dipole_eV": "How far joining raises the film's levels against the substrate's, from where a common vacuum level puts them."}, "search": ["the learned potential PET-MAD, with D3's dispersion, relaxed 32 placings, and has a work of separation of 1.48 J/m² for this one", "Ba₃P₄ ends, before relaxing and in one cell of its face, in BaP, BaP₂ at 1.5 Å, BaP at 2.9 Å", "PtSi ends, before relaxing and in one cell of its face, in Si, Pt₂ at 1.0 Å, Si at 2.0 Å, Si at 2.8 Å"], "other_endings": [], "bonding": "shortest distance across 2.20 Å (Si–P, the film's atom first); contacts within 1.17 times their covalent radii and 0.7 Å of both atoms' shortest: Si–P 2.2 per nm² at 2.20–2.24 Å, Pt–Ba 10.9 per nm² at 3.16–3.92 Å, Si–Ba 3.3 per nm² at 3.42–3.71 Å", "structure": {"cell_A": [[6.184, 0.0, 0.0], [0.0, 14.824, 0.0], [0.0, 0.0, 50.4]], "symbols": "Ba P P Ba P P Ba Ba P P Ba P P Ba Ba P P Ba P P Ba Ba P P Ba P P Ba Ba P P Ba P P Ba Ba P P Ba P P Ba Ba P P Ba P P Ba Ba P P Ba P P Ba Ba P P Ba P P Ba Ba P P Ba P P Ba Si Pt Pt Si Si Pt Pt Si Si Pt Pt Si Si Pt Pt Si Si Pt Pt Si Si Pt Pt Si Si Pt Pt Si Si Pt Pt Si Si Pt Pt Si Si Pt Pt Si Si Pt Pt Si Si Pt Pt Si Si Pt Pt Si Si Pt Pt Si Si Pt Pt Si Si Pt Pt Si Si Pt Pt Si Si Pt Pt Si Si Pt Pt Si Si Pt Pt Si", "substrate_atoms": 70, "positions_from_the_learned_potential_A": [[1.75, 3.88, 7.45], [4.83, 5.07, 7.51], [6.15, 6.25, 8.85], [0.04, 14.69, 9.08], [3.07, 1.13, 8.79], [1.71, 2.29, 10.19], [4.76, 3.57, 10.39], [0.05, 7.35, 11.94], [3.23, 5.96, 12.05], [4.6, 4.86, 13.4], [1.55, 3.71, 13.45], [4.6, 2.55, 13.51], [3.22, 1.43, 14.85], [0.05, 0.08, 14.93], [4.69, 3.78, 16.53], [1.68, 5.14, 16.61], [3.05, 6.26, 17.95], [3.1, 0.0, 18.01], [6.15, 1.15, 18.06], [4.77, 2.27, 19.4], [1.6, 3.63, 19.48], [3.15, 7.33, 21.08], [0.13, 5.98, 21.17], [1.51, 4.86, 22.51], [4.64, 3.71, 22.56], [1.51, 2.55, 22.62], [0.13, 1.47, 23.99], [3.16, 0.1, 24.02], [1.57, 3.8, 25.69], [4.61, 5.23, 25.88], [6.0, 6.16, 27.33], [0.01, 14.6, 27.47], [3.04, 0.95, 27.13], [2.11, 2.12, 28.77], [4.86, 3.34, 28.46], [4.85, 11.29, 7.45], [1.73, 12.48, 7.51], [3.05, 13.66, 8.85], [3.13, 7.27, 9.08], [6.16, 8.54, 8.79], [4.8, 9.7, 10.19], [1.67, 10.98, 10.39], [3.15, 14.76, 11.94], [0.14, 13.37, 12.05], [1.51, 12.27, 13.4], [4.64, 11.12, 13.45], [1.51, 9.96, 13.51], [0.13, 8.85, 14.85], [3.15, 7.49, 14.93], [1.6, 11.2, 16.53], [4.77, 12.55, 16.61], [6.15, 13.67, 17.95], [0.0, 7.41, 18.01], [3.05, 8.57, 18.06], [1.68, 9.68, 19.4], [4.69, 11.04, 19.48], [0.05, 14.75, 21.08], [3.22, 13.39, 21.17], [4.6, 12.27, 22.51], [1.55, 11.12, 22.56], [4.6, 9.96, 22.62], [3.24, 8.85, 23.94], [0.06, 7.47, 24.1], [4.71, 11.19, 25.56], [1.64, 12.58, 25.66], [3.12, 13.57, 26.96], [2.91, 7.08, 28.27], [0.11, 8.36, 27.15], [4.88, 9.59, 28.21], [1.85, 11.0, 28.56], [4.18, 7.55, 42.95], [2.9, 5.7, 42.14], [0.25, 7.55, 42.07], [5.21, 5.7, 41.21], [2.15, 7.55, 40.52], [3.53, 5.69, 39.39], [6.03, 7.55, 39.33], [1.18, 5.7, 38.43], [4.22, 7.55, 37.69], [2.9, 5.7, 36.68], [0.39, 7.55, 36.67], [5.24, 5.71, 35.66], [2.12, 7.59, 34.94], [3.45, 5.76, 34.01], [5.96, 7.56, 33.97], [1.22, 5.71, 32.77], [4.37, 7.48, 32.11], [3.19, 5.62, 31.24], [0.53, 7.61, 31.23], [5.53, 5.77, 30.36], [4.18, 3.84, 42.95], [2.9, 1.99, 42.14], [0.25, 3.84, 42.07], [5.21, 1.99, 41.21], [2.15, 3.84, 40.52], [3.53, 1.99, 39.39], [6.03, 3.85, 39.33], [1.18, 2.0, 38.43], [4.22, 3.84, 37.69], [2.9, 2.0, 36.68], [0.39, 3.84, 36.67], [5.24, 2.0, 35.66], [2.12, 3.9, 34.93], [3.47, 2.09, 33.95], [5.95, 3.92, 33.99], [1.13, 2.04, 33.0], [4.35, 3.7, 32.06], [2.87, 1.92, 31.25], [0.47, 3.79, 31.3], [0.6, 1.58, 30.33], [4.18, 0.14, 42.95], [2.9, 13.11, 42.14], [0.25, 0.14, 42.07], [5.21, 13.11, 41.21], [2.15, 0.13, 40.52], [3.53, 13.1, 39.39], [6.03, 0.14, 39.33], [1.18, 13.11, 38.43], [4.22, 0.14, 37.69], [2.9, 13.12, 36.68], [0.39, 0.13, 36.67], [5.24, 13.12, 35.66], [2.1, 0.22, 34.93], [3.46, 13.29, 34.01], [5.94, 0.22, 33.87], [1.13, 13.07, 33.02], [4.21, 0.01, 31.98], [2.88, 12.84, 31.31], [0.25, 14.26, 31.09], [4.94, 12.73, 30.11], [4.18, 11.25, 42.95], [2.9, 9.4, 42.14], [0.25, 11.26, 42.07], [5.21, 9.4, 41.21], [2.15, 11.25, 40.52], [3.53, 9.4, 39.39], [6.03, 11.26, 39.33], [1.18, 9.41, 38.43], [4.22, 11.25, 37.69], [2.9, 9.41, 36.68], [0.39, 11.25, 36.67], [5.24, 9.41, 35.66], [2.14, 11.34, 34.97], [3.43, 9.52, 34.05], [5.93, 11.26, 34.05], [1.14, 9.42, 32.91], [4.22, 11.12, 32.22], [3.02, 9.24, 31.34], [0.32, 11.27, 31.35], [5.31, 9.39, 30.4]], "relaxed_positions_A": [[1.75, 3.88, 7.45], [4.83, 5.07, 7.51], [6.15, 6.25, 8.85], [0.04, 14.69, 9.08], [3.07, 1.13, 8.79], [1.71, 2.29, 10.19], [4.76, 3.57, 10.39], [0.05, 7.35, 11.94], [3.23, 5.96, 12.05], [4.6, 4.86, 13.4], [1.55, 3.71, 13.45], [4.6, 2.55, 13.51], [3.22, 1.43, 14.85], [0.05, 0.08, 14.93], [4.69, 3.78, 16.53], [1.68, 5.14, 16.61], [3.05, 6.26, 17.95], [3.1, 0.0, 18.01], [6.15, 1.15, 18.06], [4.77, 2.27, 19.4], [1.6, 3.63, 19.48], [3.15, 7.33, 21.08], [0.13, 5.98, 21.17], [1.51, 4.86, 22.51], [4.64, 3.71, 22.56], [1.51, 2.55, 22.62], [0.08, 1.46, 23.93], [3.1, 0.06, 23.98], [1.47, 3.89, 25.62], [4.65, 5.12, 26.3], [6.02, 6.06, 27.76], [-0.18, 14.53, 27.21], [2.89, 0.95, 26.98], [1.42, 2.17, 28.1], [4.44, 3.04, 28.81], [4.85, 11.29, 7.45], [1.73, 12.48, 7.51], [3.05, 13.66, 8.85], [3.13, 7.27, 9.08], [6.16, 8.54, 8.79], [4.8, 9.7, 10.19], [1.67, 10.98, 10.39], [3.15, 14.76, 11.94], [0.14, 13.37, 12.05], [1.51, 12.27, 13.4], [4.64, 11.12, 13.45], [1.51, 9.96, 13.51], [0.13, 8.85, 14.85], [3.15, 7.49, 14.93], [1.6, 11.2, 16.53], [4.77, 12.55, 16.61], [6.15, 13.67, 17.95], [0.0, 7.41, 18.01], [3.05, 8.57, 18.06], [1.68, 9.68, 19.4], [4.69, 11.04, 19.48], [0.05, 14.75, 21.08], [3.22, 13.39, 21.17], [4.6, 12.27, 22.51], [1.55, 11.12, 22.56], [4.6, 9.96, 22.62], [3.21, 8.81, 23.92], [-0.01, 7.46, 24.2], [4.58, 11.13, 25.59], [1.53, 12.45, 25.57], [2.87, 13.56, 26.93], [2.97, 7.11, 28.47], [0.16, 8.27, 27.36], [4.96, 9.64, 28.31], [1.85, 11.04, 28.62], [4.34, 7.62, 43.11], [3.06, 5.77, 42.29], [0.41, 7.62, 42.22], [5.37, 5.77, 41.37], [2.31, 7.61, 40.68], [3.69, 5.76, 39.54], [6.19, 7.62, 39.48], [1.34, 5.77, 38.59], [4.38, 7.62, 37.85], [3.06, 5.77, 36.84], [0.55, 7.61, 36.83], [5.4, 5.78, 35.81], [2.26, 7.73, 35.03], [3.61, 5.94, 34.18], [6.08, 7.69, 34.12], [1.39, 5.74, 32.86], [4.51, 7.46, 32.19], [3.38, 5.55, 31.4], [0.62, 7.58, 31.34], [5.71, 5.7, 30.31], [4.34, 3.91, 43.11], [3.06, 2.06, 42.29], [0.41, 3.91, 42.22], [5.37, 2.06, 41.37], [2.31, 3.91, 40.68], [3.69, 2.05, 39.54], [6.19, 3.92, 39.48], [1.34, 2.07, 38.59], [4.38, 3.91, 37.85], [3.06, 2.07, 36.84], [0.55, 3.91, 36.83], [5.4, 2.07, 35.81], [2.28, 4.05, 35.05], [3.64, 2.24, 34.22], [6.09, 4.03, 34.12], [1.25, 2.1, 33.18], [4.52, 3.63, 32.18], [3.05, 1.77, 31.61], [0.62, 3.75, 31.39], [1.16, 1.71, 30.23], [4.34, 0.21, 43.11], [3.06, 13.18, 42.29], [0.41, 0.21, 42.22], [5.37, 13.18, 41.37], [2.31, 0.2, 40.68], [3.69, 13.17, 39.54], [6.19, 0.21, 39.48], [1.34, 13.18, 38.59], [4.38, 0.21, 37.85], [3.06, 13.19, 36.84], [0.55, 0.2, 36.83], [5.4, 13.19, 35.81], [2.26, 0.32, 35.05], [3.6, 13.36, 34.18], [6.05, 0.27, 34.04], [1.27, 13.15, 33.08], [4.57, 0.01, 32.05], [3.14, 12.97, 31.45], [0.58, 14.4, 31.05], [5.19, 12.85, 30.17], [4.34, 11.32, 43.11], [3.06, 9.47, 42.29], [0.41, 11.33, 42.22], [5.37, 9.47, 41.37], [2.31, 11.32, 40.68], [3.69, 9.47, 39.54], [6.19, 11.33, 39.48], [1.34, 9.48, 38.59], [4.38, 11.32, 37.85], [3.06, 9.48, 36.84], [0.55, 11.32, 36.83], [5.4, 9.48, 35.81], [2.24, 11.46, 35.06], [3.58, 9.68, 34.22], [6.04, 11.37, 34.18], [1.27, 9.48, 32.99], [4.39, 11.18, 32.29], [3.19, 9.27, 31.5], [0.49, 11.32, 31.46], [5.43, 9.43, 30.49]], "largest_force_eV_per_A": 0.039}, "notes_on_the_results": {"warnings": ["The slab of Ba₃P₄ carries a field, by which its levels are put 0.17 eV higher at the interface than in its middle. The values are less sure for that.", "The joined cell has rearranged, moving an atom of Ba in Ba₃P₄ by 1.4 Å and an atom of Si in PtSi by 2.0 Å, and another search could end elsewhere.", "Alone, the slab of PtSi has rearranged, moving an atom of Si by 1.7 Å, much as in the joined cell. Its bare levels are that slab's, and the work is measured against it."]}, "run_times": ["structure search with the learned potential PET-MAD and D3 (150 atoms): 331 s on 16 vCPUs (AMD EPYC).", "r²SCAN+rVV10 potentials and edges of a bulk crystal in our DFT code (14 atoms): 18 s on 16 vCPUs (Intel Xeon).", "HSE06 band edges of a bulk crystal in our DFT code (14 atoms): 19 s on 16 vCPUs (AMD EPYC).", "r²SCAN+rVV10 relaxation of a slab in our DFT code, 3 runs (70 to 150 atoms): 68 to 641 s each on 16 vCPUs (AMD EPYC, Intel Xeon).", "r²SCAN+rVV10 single point of a slab in our DFT code, 3 runs (70 to 150 atoms): 43 to 389 s each on 16 vCPUs (AMD EPYC, Intel Xeon)."]}